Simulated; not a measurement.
{"formula": "YTiTaO6", "space_group": "P2_1/c", "property": "effective masses", "method": {"name": "r²SCAN without spin–orbit coupling or phonons, as the bare bands' conductivity masses, averaged over each edge's carriers at 300 K", "program": "The DFT code and BoltzTraP2 26.3.1"}, "notes": ["A carrier's mass is the harmonic mean over directions.", "The distance to the next band is the least at one k-point, among the states within 0.1 eV of the edge.", "Values are capped at 50 mₑ. A heavier mass is only rough, and the interpolation's noise can make it far too light.", "The remaining notes are on the crystal's structure and ground state.", "In a wide-gap oxide of Ti, V, Nb, Ta, Mo or W, the gap in r²SCAN is typically 0 to 15% below the measured edge of absorption, by our tests."], "caution": "Some of these results are doubtful; see the notes after them.", "structure": {"cell": {"a": 5.186, "b": 14.627, "c": 5.573, "beta": 90.4}, "sites": [["Y", "4e", 0.2463, 0.0002, 0.2328], ["Ti", "4e", 0.1831, 0.6646, 0.187], ["Ta", "4e", 0.3217, 0.1691, 0.6776], ["O", "4e", 0.034, 0.0926, 0.5598], ["O", "4e", 0.0838, 0.5871, 0.41], ["O", "4e", 0.1483, 0.2396, 0.3662], ["O", "4e", 0.3566, 0.7419, 0.861], ["O", "4e", 0.4159, 0.0852, 0.9089], ["O", "4e", 0.4656, 0.5932, 0.0661]], "relaxed_in": "r²SCAN", "starting_structure": "a guess, made by putting other elements into another crystal's structure, and relaxing or resizing it with learned potentials"}, "values": {"electron_mass_mₑ": 7.6, "electron_masses_by_direction_mₑ": {"at 9° from a": 3.5, "at 9° from the normal to the ab plane": 10, "along b": "over 50"}, "electron_density_of_states_mass_mₑ": 8.9, "effective_density_of_conduction_states_at_300_K_per_cm3": 6.7e+20, "conduction_bottom_at": "Γ", "distance_to_the_next_conduction_band_eV": 0.0, "hole_mass_mₑ": 2.5, "hole_masses_by_direction_mₑ": {"at 13° from the normal to the ab plane": 1.4, "along b": 3.1, "at 13° from a": 6.9}, "hole_density_of_states_mass_mₑ": 2.6, "effective_density_of_valence_states_at_300_K_per_cm3": 1e+20, "valence_top_at": "Γ", "distance_to_the_next_valence_band_eV": 0.0}, "ground_state": {"method": "r²SCAN", "program": "dft", "energy_above_hull_meV_per_atom": 0, "magnetic_order": "none"}, "notes_on_the_results": {"notes": ["Electrons, whose edge lies at Γ: 3.51 mₑ at 9° from a, 10.4 at 9° from the normal to the ab plane and 68 along b, with a harmonic mean of 7.58. Their density-of-states mass, with all bands and valleys, is 8.93 mₑ. At the edge's own wavevector, the next band lies 0.01 eV higher. Among the states within 0.1 eV of the edge, that vertical distance falls to zero."], "on_the_method": {"known_error": "We have no test on bands as narrow as its electrons', whose masses depend strongly on the functional, and whose real carriers often hop as small polarons, while in our tests the holes' masses of nine semiconductors were 13% off HSE06's."}}, "run_times": {"this_property": ["r²SCAN single point with band energies, 5 runs (36 atoms, 24 k-points): from 16 s (bands at 47 k-points) to 81 s (bands at 320 k-points) on 16 vCPUs (AMD EPYC), summing to 4.8 min.", "BoltzTraP2, band interpolation and Boltzmann transport (36 atoms, 18 bands, 506 irreducible k-points): 8 s on 4 vCPUs (AMD EPYC).", "Together these used 77 vCPU-minutes."]}}